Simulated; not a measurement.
{"formula": "CaY15O24", "space_group": "C2", "property": "band gap", "method": {"name": "HSE06, without phonons or spin–orbit coupling", "program": "dft", "known_error": "In our tests HSE06 and r²SCAN disagreed on which magnets are half-metals, as on Co₂MnSi and Co₂FeSi, and we have no test of one spin's gap against measurement."}, "notes": ["HSE06 exaggerates a metal's splitting of the spins, and can make a half-metal of one that really has no such gap, or no moments.", "The calculation keeps the crystal's symmetry, so it could miss a gap that needs orbitals or charges to order, or atoms to pair.", "The remaining notes are on the crystal's structure and ground state.", "Without a U, r²SCAN can turn an insulating oxide or halide with moments into a metal.", "r²SCAN can give a metal moments that are too large, or that the real one lacks, and can choose the wrong order."], "caution": "The crystal's structure or ground state is in some doubt; see the notes after the results.", "structure": {"cell": {"a": 15.032, "b": 10.62, "c": 10.628, "beta": 135.02}, "sites": [["Ca", "2a", 0, 0.0014, 0], ["Y", "2a", 0, 0.4991, 0], ["Y", "2b", 0, 0.0642, 0.5], ["Y", "2b", 0, 0.5643, 0.5], ["Y", "4c", -0.0002, 0.7824, 0.2485], ["Y", "4c", 0.0007, 0.2814, 0.2502], ["Y", "4c", 0.2173, 0.0322, 0.4665], ["Y", "4c", 0.2175, 0.531, 0.9674], ["Y", "4c", 0.249, 0.7827, 0.2156], ["Y", "4c", 0.2503, 0.2816, 0.2827], ["O", "4c", 0.0975, 0.4116, 0.7068], ["O", "4c", 0.0983, 0.6511, 0.9894], ["O", "4c", 0.098, 0.9118, 0.489], ["O", "4c", 0.1023, 0.155, 0.2151], ["O", "4c", 0.1291, 0.6404, 0.4777], ["O", "4c", 0.1298, 0.141, 0.7816], ["O", "4c", 0.1299, 0.4236, 0.2813], ["O", "4c", 0.1337, 0.918, 0.9766], ["O", "4c", 0.14, 0.1829, 0.5215], ["O", "4c", 0.14, 0.3796, 0.0203], ["O", "4c", 0.1407, 0.6827, 0.7605], ["O", "4c", 0.1458, 0.8769, 0.2693]], "relaxed_in": "r²SCAN", "starting_structure": "a guess, made by putting other elements into another crystal's structure, and relaxing or resizing it with learned potentials"}, "values": {"band_gap_eV": 0.0, "gap_of_one_spin_eV": 5.73, "sizes_of_the_largest_moments_within_atomic_spheres_μB": {"O": 0.14}}, "ground_state": {"method": "r²SCAN", "program": "dft", "energy_above_hull_meV_per_atom": 31, "band_gap_eV": 0.0, "magnetic_order": "ferromagnetic", "kind_of_order_is_decided_in_this_method": false}, "notes_on_the_results": {"notes": ["The bands touch, cross or nearly do, so any gap is under 0.05 eV.", "The band edges aren't followed once the gap has closed, so how far the bands overlap or have crossed is unknown.", "It is a half-metal in HSE06: the majority spin has a gap of 5.73 eV, with the Fermi level about 0.2 eV above the gap's lower edge.", "In r²SCAN it is a half-metal too.", "The remaining notes are on the crystal's structure and ground state.", "The magnetic order is undecided, since no order with opposed spins was tried.", "The ground state's Fermi level lies less than 0.1 eV below a gap of about 4.6 eV, with 1 hole between them for every 40 atoms. A functional without exact exchange, or a high symmetry, can spread out a carrier that the real crystal traps."]}, "run_times": {"this_property": ["HSE06 single point with band energies (40 atoms, 3×3×3 k-mesh, bands at 7 k-points, spin-polarised): 15 min on 32 vCPUs (AMD EPYC)."]}}